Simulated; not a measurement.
{"formula": "LaNi2Au", "space_group": "Pmma", "property": "plasma frequency and Fermi velocity", "method": {"name": "r²SCAN", "program": "The DFT code and BoltzTraP2 26.3.1", "known_error": "In our tests on 28 metals, its plasma frequencies missed the measured ones by 13% in the median and were mostly too high, most of all in the magnets Fe and FeSn, at 1.7 and 2.6 times the measured."}, "notes": ["BoltzTraP2 interpolated the bands from 4252 irreducible k-points. The sums over the Fermi surface are at 300 K, without spin–orbit coupling. The plasma frequency is Drude's, unscreened. All electrons are taken to have one mean free path λ, which isn't calculated. Correlations that make electrons heavier are left out."], "values": {"plasma_frequency_eV": 3.24, "rms_fermi_velocity_1e5_m_per_s": 3.87, "resistivity_times_mean_free_path_1e-16_ohm_m2": 19.6, "lowest_plasma_frequency_eV": 3.19, "highest_plasma_frequency_eV": 3.26, "resistivity_times_mean_free_path_along_best_axis_1e-16_ohm_m2": 18.6, "resistivity_times_mean_free_path_along_worst_axis_1e-16_ohm_m2": 20.6}, "structure": {"cell": {"a": 4.967, "b": 4.069, "c": 7.057}, "sites": [["La", "2e", 0.25, 0, 0.2971], ["Ni", "2b", 0, 0.5, 0], ["Ni", "2e", 0.25, 0, 0.9178], ["Au", "2f", 0.25, 0.5, 0.6634]], "relaxed_in": "r²SCAN", "starting_structure": "a guess, made by putting other elements into another crystal's structure, and relaxing or resizing it with learned potentials"}, "ground_state": {"method": "r²SCAN", "program": "dft", "energy_above_hull_meV_per_atom": 0, "magnetic_order": "none"}, "notes_on_the_results": {"notes": ["The plasma frequency is 3.26 eV along a, 3.26 along b and 3.19 along c, with a root mean square of 3.24. On their own k-mesh, these sums have 0.48 states per eV and atom at the Fermi level.", "The resistivity times λ is 18.6 × 10⁻¹⁶ Ω m² along a, 19.8 along b and 20.6 along c, with a harmonic mean of 19.6."]}, "run_times": {"this_property": ["r²SCAN single point with band energies (8 atoms, 320 k-points, bands at 105 k-points): 23 s on 4 vCPUs (AMD EPYC).", "r²SCAN single point with band energies, 12 runs (8 atoms, 320 k-points): from 14 s (bands at 258 k-points) to 34 s (bands at 1,063 k-points) on 16 vCPUs (AMD EPYC), summing to 4.5 min.", "BoltzTraP2, band interpolation and Boltzmann transport, 4 runs (8 atoms, 7 bands): from 4 s (105 irreducible k-points) to 14 s (1,596 irreducible k-points) on 4 vCPUs (Intel Xeon), summing to 27 s.", "BoltzTraP2, band interpolation and Boltzmann transport (8 atoms, 7 bands, 4,252 irreducible k-points): 55 s on 32 vCPUs (Intel Xeon).", "Together these used 1.8 vCPU-hours."]}}